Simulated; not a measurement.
{"series": "Ordered monolayers: R–PO(OH)₂ → RPO₃H* + ½ H₂; bare Re(0001); 5.08 molecules per nm²", "what_changes": "the tail", "about": "These values are gathered from the members' own records, and the series may have further members that aren't given here. A pair of members is compared in the methods that have both. The methods disagree on it if two put it in opposite orders, each by more than any stated margin, and it's otherwise too close to tell if one is within that margin. Signs are counted likewise. A percentage is null where the mean size is within the margin. Agreement between methods doesn't show that they're right.", "quantities": [{"quantity": "the energy of the equation, per molecule, in eV", "methods_and_checks": ["Plane-wave PAW DFT in VASP 6.6.1, at 0 K with no vibrations. rev-vdW-DF2 relaxed the structures, and r²SCAN+rVV10, optB88-vdW and BEEF-vdW are single points on those. These calculations missed our marks against measured monolayers, as their changes of work function are off by 69 to 87%, mostly too negative, and their energies are unchecked. A second, harder search of 55 random layers found a packing over 0.1 eV lower for 3 of them, by up to 0.3 eV (16%). It moved their changes of work function, which depend strongly on the packing, by about 0.14 eV (12%) on average, and by up to 1.6 eV."], "members": [{"member": "R = butyl", "rev-vdW-DF2": -2.59, "r²SCAN+rVV10": -2.86, "optB88-vdW": -2.77, "BEEF-vdW": -1.85}, {"member": "R = phenyl", "rev-vdW-DF2": -2.74, "r²SCAN+rVV10": -3.04, "optB88-vdW": -2.93, "BEEF-vdW": -1.9}, {"member": "R = octyl", "rev-vdW-DF2": -2.9, "r²SCAN+rVV10": -3.19, "optB88-vdW": -3.23, "BEEF-vdW": -2.05}, {"member": "R = dodecyl", "rev-vdW-DF2": -3.21, "r²SCAN+rVV10": -3.51, "optB88-vdW": -3.68, "BEEF-vdW": -2.24}, {"member": "R = octadecyl", "rev-vdW-DF2": -3.68, "r²SCAN+rVV10": -3.96, "optB88-vdW": -4.37, "BEEF-vdW": -2.58}], "agreement": {"margin": 0.1, "all methods": {"on_each_member's_sign": {"agree": 5, "disagree": 0}, "on_each_pair's_order": {"agree": 9, "disagree": 0, "too_close_to_tell": 1}}, "r²SCAN+rVV10 against rev-vdW-DF2": {"on_each_member's_sign": {"agree": 5, "disagree": 0}, "on_each_pair's_order": {"agree": 10, "disagree": 0}, "mean_difference": -0.288, "mean_absolute_difference_as_percent_of_the_mean_size": 9.5, "mean_absolute_difference_in_changes_between_members_as_percent_of_their_mean_size": 3.0}, "optB88-vdW against rev-vdW-DF2": {"on_each_member's_sign": {"agree": 5, "disagree": 0}, "on_each_pair's_order": {"agree": 10, "disagree": 0}, "mean_difference": -0.372, "mean_absolute_difference_as_percent_of_the_mean_size": 12.3, "mean_absolute_difference_in_changes_between_members_as_percent_of_their_mean_size": 49.1}, "BEEF-vdW against rev-vdW-DF2": {"on_each_member's_sign": {"agree": 5, "disagree": 0}, "on_each_pair's_order": {"agree": 9, "disagree": 0, "too_close_to_tell": 1}, "mean_difference": 0.9, "mean_absolute_difference_as_percent_of_the_mean_size": 29.8, "mean_absolute_difference_in_changes_between_members_as_percent_of_their_mean_size": 32.1}}}, {"quantity": "the change of work function, in eV", "methods_and_checks": ["Plane-wave PAW DFT in VASP 6.6.1, at 0 K with no vibrations. rev-vdW-DF2 relaxed the structures, and r²SCAN+rVV10, optB88-vdW and BEEF-vdW are single points on those. These calculations missed our marks against measured monolayers, as their changes of work function are off by 69 to 87%, mostly too negative, and their energies are unchecked. A second, harder search of 55 random layers found a packing over 0.1 eV lower for 3 of them, by up to 0.3 eV (16%). It moved their changes of work function, which depend strongly on the packing, by about 0.14 eV (12%) on average, and by up to 1.6 eV."], "members": [{"member": "R = butyl", "rev-vdW-DF2": -2.78, "r²SCAN+rVV10": -2.79, "optB88-vdW": -2.72, "BEEF-vdW": -2.59}, {"member": "R = phenyl", "rev-vdW-DF2": -2.76, "r²SCAN+rVV10": -2.82, "optB88-vdW": -2.7, "BEEF-vdW": -2.61}, {"member": "R = octyl", "rev-vdW-DF2": -2.76, "r²SCAN+rVV10": -2.78, "optB88-vdW": -2.7, "BEEF-vdW": -2.59}, {"member": "R = dodecyl", "rev-vdW-DF2": -2.74, "r²SCAN+rVV10": -2.78, "optB88-vdW": -2.68, "BEEF-vdW": -2.58}, {"member": "R = octadecyl", "rev-vdW-DF2": -2.72, "r²SCAN+rVV10": -2.74, "optB88-vdW": -2.66, "BEEF-vdW": -2.56}], "agreement": {"margin": 0.3, "all methods": {"on_each_member's_sign": {"agree": 5, "disagree": 0}, "on_each_pair's_order": {"agree": 0, "disagree": 0, "too_close_to_tell": 10}}, "r²SCAN+rVV10 against rev-vdW-DF2": {"on_each_member's_sign": {"agree": 5, "disagree": 0}, "on_each_pair's_order": {"agree": 0, "disagree": 0, "too_close_to_tell": 10}, "mean_difference": -0.03, "mean_absolute_difference_as_percent_of_the_mean_size": 1.1, "mean_absolute_difference_in_changes_between_members_as_percent_of_their_mean_size": null}, "optB88-vdW against rev-vdW-DF2": {"on_each_member's_sign": {"agree": 5, "disagree": 0}, "on_each_pair's_order": {"agree": 0, "disagree": 0, "too_close_to_tell": 10}, "mean_difference": 0.06, "mean_absolute_difference_as_percent_of_the_mean_size": 2.2, "mean_absolute_difference_in_changes_between_members_as_percent_of_their_mean_size": null}, "BEEF-vdW against rev-vdW-DF2": {"on_each_member's_sign": {"agree": 5, "disagree": 0}, "on_each_pair's_order": {"agree": 0, "disagree": 0, "too_close_to_tell": 10}, "mean_difference": 0.166, "mean_absolute_difference_as_percent_of_the_mean_size": 6.0, "mean_absolute_difference_in_changes_between_members_as_percent_of_their_mean_size": null}}}]}